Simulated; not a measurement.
{"series": "Adsorption of the compounds MCp2 on hydroxylated wurtzite ZnO(0001), with 5.6 bridging OH per nm²", "what_changes": "the central atom M", "about": "These values are gathered from the members' own records, and the series may have further members that aren't given here. A pair of members is compared in the methods that have both. The methods disagree on it if two put it in opposite orders, each by more than any stated margin, and it's otherwise too close to tell if one is within that margin. Signs are counted likewise. A percentage is null where the mean size is within the margin. Agreement between methods doesn't show that they're right.", "quantities": [{"quantity": "adsorption energy, in eV", "methods_and_checks": ["Plane-wave PAW DFT, with one adsorbate in a periodic slab's cell. A learned potential proposed the poses, r²SCAN+rVV10 relaxed the best, and the other functionals took its lowest structure, which they relaxed again on metals and left as it was elsewhere, so another form may be lower in them. Each value is for the lowest structure found in which the adsorbate stays whole, counted from the clean slab and the free adsorbate, and is negative for binding. A member that reacted in every start, or in effect in its lowest structure, is missing. Reactions weren't searched for and no barrier was calculated, so a member with no remark on a lower product may be only metastable too. Members can also differ in their cell, as each one's coverage shows, and unlike surfaces in their slab's thickness and in how fully they're ended."], "members": [{"member": "CoCp2", "note": "0.9 per nm²; no bond to the surface; the search also met a lower product of a reaction, at -1.73 eV in r²SCAN+rVV10; its class is unchecked against measurements", "r²SCAN+rVV10": -0.77, "rev-vdW-DF2": -0.57, "RPBE-D3": -0.81, "HSE06-D3": -0.77, "ωB97M-V": -0.78}, {"member": "RuCp2", "note": "0.9 per nm²; no bond to the surface; its class is unchecked against measurements", "r²SCAN+rVV10": -0.78, "rev-vdW-DF2": -0.56, "RPBE-D3": -0.82, "HSE06-D3": -0.81, "ωB97M-V": -0.8}], "agreement": {"margin": 0.05, "all methods": {"on_each_member's_sign": {"agree": 2, "disagree": 0}, "on_each_pair's_order": {"agree": 0, "disagree": 0, "too_close_to_tell": 1}}, "rev-vdW-DF2 against r²SCAN+rVV10": {"on_each_member's_sign": {"agree": 2, "disagree": 0}, "on_each_pair's_order": {"agree": 0, "disagree": 0, "too_close_to_tell": 1}, "mean_difference": 0.21, "mean_absolute_difference_as_percent_of_the_mean_size": 27.1, "mean_absolute_difference_in_changes_between_members_as_percent_of_their_mean_size": null}, "RPBE-D3 against r²SCAN+rVV10": {"on_each_member's_sign": {"agree": 2, "disagree": 0}, "on_each_pair's_order": {"agree": 0, "disagree": 0, "too_close_to_tell": 1}, "mean_difference": -0.04, "mean_absolute_difference_as_percent_of_the_mean_size": 5.2, "mean_absolute_difference_in_changes_between_members_as_percent_of_their_mean_size": null}, "HSE06-D3 against r²SCAN+rVV10": {"on_each_member's_sign": {"agree": 2, "disagree": 0}, "on_each_pair's_order": {"agree": 0, "disagree": 0, "too_close_to_tell": 1}, "mean_difference": -0.015, "mean_absolute_difference_as_percent_of_the_mean_size": 1.9, "mean_absolute_difference_in_changes_between_members_as_percent_of_their_mean_size": null}, "ωB97M-V against r²SCAN+rVV10": {"on_each_member's_sign": {"agree": 2, "disagree": 0}, "on_each_pair's_order": {"agree": 0, "disagree": 0, "too_close_to_tell": 1}, "mean_difference": -0.015, "mean_absolute_difference_as_percent_of_the_mean_size": 1.9, "mean_absolute_difference_in_changes_between_members_as_percent_of_their_mean_size": null}}}]}